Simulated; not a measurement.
{"formula": "Mg2RhIn3", "space_group": "P6_3/mmc", "property": "plasma frequency and Fermi velocity", "method": {"name": "r²SCAN", "program": "The DFT code and BoltzTraP2 26.3.1", "known_error": "In our tests on 28 metals, its plasma frequencies missed the measured ones by 13% in the median and were mostly too high, most of all in the magnets Fe and FeSn, at 1.7 and 2.6 times the measured."}, "notes": ["BoltzTraP2 interpolated the bands from 180 irreducible k-points. The sums over the Fermi surface are at 300 K, without spin–orbit coupling. The plasma frequency is Drude's, unscreened. All electrons are taken to have one mean free path λ, which isn't calculated. Correlations that make electrons heavier are left out."], "structure": {"cell": {"a": 5.794, "c": 8.677}, "sites": [["Mg", "4f", "1/3", "2/3", 0.0566], ["Rh", "2a", 0, 0, 0], ["In", "6h", 0.8327, 0.6654, 0.25]], "relaxed_in": "r²SCAN", "starting_structure": "a guess, made by putting other elements into a known structure and scaling its cell"}, "values": {"plasma_frequency_eV": 5.2, "rms_fermi_velocity_1e5_m_per_s": 7.53, "resistivity_times_mean_free_path_1e-16_ohm_m2": 14.6, "lowest_plasma_frequency_eV": 4.85, "highest_plasma_frequency_eV": 5.37, "resistivity_times_mean_free_path_along_best_axis_1e-16_ohm_m2": 14.0, "resistivity_times_mean_free_path_along_worst_axis_1e-16_ohm_m2": 16.1}, "ground_state": {"method": "r²SCAN", "program": "dft", "energy_above_hull_meV_per_atom": 158, "magnetic_order": "none"}, "notes_on_the_results": {"notes": ["The plasma frequency is 5.37 eV in the ab plane and 4.85 along c, with a root mean square of 5.20. On their own k-mesh, these sums have 0.38 states per eV and atom at the Fermi level.", "The resistivity times λ is 14.0 × 10⁻¹⁶ Ω m² in the ab plane and 16.1 along c, with a harmonic mean of 14.6.", "The remaining notes are on the crystal's structure and ground state.", "The crystal lies 158 meV per atom above another structure of this formula, one built by analogy with a form of CeMgRhIn₃, in space group Pmma."]}, "run_times": {"this_property": ["r²SCAN single point with band energies (12 atoms, 245 k-points, bands at 40 k-points): 34 s on 4 vCPUs (Intel Xeon).", "r²SCAN single point with band energies, 4 runs (12 atoms, 245 k-points): from 9 s (bands at 180 k-points) to 31 s (bands at 320 k-points) on 16 vCPUs (Intel Xeon), summing to 78 s.", "BoltzTraP2, band interpolation and Boltzmann transport, 3 runs (12 atoms, 7 bands): from 10 s (40 irreducible k-points) to 11 s (95 irreducible k-points) on 4 vCPUs (Intel Xeon), summing to 31 s.", "Together these used 25 vCPU-minutes."]}}